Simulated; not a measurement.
{"material": "P2₁3 PtAl(100) on R-3c Ga₂O₃(10-11)", "family": "metals on semiconductors and insulators", "design": {"substrate": "Ga2O3 R-3c", "film": "PtAl", "fit": 1}, "method": "One abrupt interface between two stoichiometric slabs in vacuum, at 0 K, with the film strained to the substrate. Indices are on the axes of each space group's standard setting. Each crystal was relaxed beforehand in r²SCAN+rVV10 in VASP. The learned potential PET-MAD ranked its faces and endings, and with D3 chose the arrangement, and but for magnetic metals and some other magnets set the film's thinning and inner displacements and each slab's far face, which DFT holds as they are. r²SCAN+rVV10 in our DFT code (PAW, 480 eV, dipole correction) relaxed up to 6 Å on each side of the interface, and the same atoms of each slab alone, for up to three pairs of endings. The values are those of the pair with the highest work of separation less the cost of its two cuts, which is the potential's less what the bare slabs gain in DFT. Band edges are those of the unstrained bulk crystals in HSE06, plus any spin–orbit shift from r²SCAN in VASP, lined up by the atoms' potentials in each slab's middle, and followed to the interface along any field there.", "check_against_measurements": {"summary": "The barriers were compared with published measurements on 249 pairs, whatever face was measured and with a pair's two barriers related by its measured gap, and were 0.45 eV off for electrons and 0.53 for holes (root mean square), with the largest misses on wide gaps. Their differences between two substrates under one metal beat predicting none, though for electrons only narrowly without the gaps of over 5 eV, but those between two metals on one substrate didn't: they were 0.44 eV off against 0.38, though 70% of those measured at 0.2 eV or more had the right sign. The works were compared with those of 62 pairs, mostly from liquid drops on ceramics or glass and then raised by 28% (the median by which the solid metals' calculated surface energies exceed their liquids' measured surface tensions), and were 0.76 J/m² too high on average, most of all on nitrides, SiC and diamond, and their differences were worse than predicting none (1.04 against 0.54 J/m²). The dipole is unchecked. Where two metals' barriers were calculated to differ by 0.65 eV or more, the measured difference was typically a third of that, so a ranking of metals is the calculation's, and may not hold in real contacts. The 25 electron barriers that were calculated at 0.6 eV or less, with 1.5 eV or more for holes, were 0.5 eV too low on average. About a fifth of the library was added after this comparison: most of its magnets, ordered alloys and semimetals, every crystal of over 24 atoms, and those with Pr, Nd or a noble gas. Eleven electron barriers with those metals, seven of them Cr's, were then 0.77 eV off, or 0.43 without Cr on BN, which was 2.2 eV too low. Three more were stopped unfinished.", "properties": {"electron barrier": {"bar": "missed, with an error in a change of substrate of 0.63 eV, against a bar of 0.40 and 1.31 for predicting no change", "least_change_taken_as_resolved": "0.65 eV"}, "hole barrier": {"bar": "missed, with an error in a change of substrate of 0.80 eV, against a bar of 0.40 and 1.71 for predicting no change", "least_change_taken_as_resolved": "0.8 eV"}}, "failed": {"a barrier's change between two metals on one substrate": "an error of 0.44 eV, against a bar of 0.40 and 0.38 for predicting no change", "work of separation": "an error in a change of 1.04 J/m², against a bar of 0.45 and 0.54 for predicting no change"}}, "known_limit": "Against measurements of liquid metals on crystals with a gap, this method's works of separation did worse than predicting no change. They are those of ideal, clean faces, and can be many times the measured ones, above all on diamond, SiC and nitrides. Our DFT code often warns that a k-mesh, which is shifted off Γ, lacks the crystal's symmetry. For 107 bulk crystals with that warning, the HSE06 gaps were within 0.1 eV of VASP's. Its effect on the slabs is untested.", "warnings": ["Nothing tests how far the two crystals would react in time, or whether this interface could be grown. Other faces, endings or oxygen contents can give very different values."], "substrate": {"formula": "Ga2O3", "space_group": "R-3c", "lattice_lengths_A": [4.985, 4.985, 13.421], "face": "(10-11)", "cells_in_the_ending": 1, "outer_planes_before_relaxing": "O, Ga at 0.4 Å, O at 0.8 Å, Ga at 1.2 Å", "on_the_relaxed_bare_face": "each element's outermost atom lies at a depth of 0.0 Å for O and 0.7 Å for Ga", "hse06_gap_eV": 4.63, "r2scan_rvv10_gap_without_spin_orbit_coupling_eV": 3.53, "spin_orbit_coupling_included": true, "bare_ionisation_energy_eV": 9.11, "bare_electron_affinity_eV": 4.48}, "film": {"formula": "PtAl", "space_group": "P2_13", "lattice_lengths_A": [4.869, 4.869, 4.869], "face": "(100)", "cells_in_the_ending": 1, "outer_planes_before_relaxing": "PtAl, PtAl at 0.9 Å, PtAl at 2.4 Å", "on_the_relaxed_bare_face": "each element's outermost atom lies at a depth of 0.0 Å for Al and 0.0 Å for Pt", "note": "The lattice lengths are the unstrained crystal's, and the bare levels the strained film's.", "bare_work_function_eV": 4.48}, "fit": "2 cells of PtAl(100) on 2 of Ga₂O₃(10-11), with [010] along [1-210], in 46.9 Å² and 130 atoms; the film is strained by +2.4% and −3.5% in the plane and +0.9% along its normal", "values": {"electron_barrier_eV": 0.49, "hole_barrier_eV": 4.15, "work_of_separation_J_per_m2": 1.97, "shortest_distance_across_A": 1.8, "interface_dipole_eV": -0.49}, "standard_errors": {}, "definitions": {"electron_barrier_eV": "The substrate's conduction edge less the Fermi level.", "hole_barrier_eV": "The Fermi level less the substrate's valence edge.", "work_of_separation_J_per_m2": "The energy to part the interface into two relaxed slabs, with the film still strained.", "shortest_distance_across_A": "The shortest distance between an atom of the substrate and one of the film.", "interface_dipole_eV": "How far joining raises the film's levels against the substrate's, from where a common vacuum level puts them."}, "search": ["the learned potential PET-MAD, with D3's dispersion, relaxed 32 placings, and has a work of separation of 2.30 J/m² for this one", "Ga₂O₃ ends, before relaxing and in one cell of its face, in O, Ga at 0.4 Å, O at 0.8 Å, Ga at 1.2 Å", "PtAl ends, before relaxing and in one cell of its face, in PtAl, PtAl at 0.9 Å, PtAl at 2.4 Å", "PtAl is chiral, and the search may have laid it in either hand"], "other_endings": [], "bonding": "shortest distance across 1.80 Å (Al–O, the film's atom first); contacts within 1.17 times their covalent radii and 0.7 Å of both atoms' shortest: Al–O 8.5 per nm² at 1.80–1.88 Å, Pt–Ga 4.3 per nm² at 2.43–2.49 Å", "structure": {"cell_A": [[4.985, 0.0, 0.0], [0.0, 9.399, 0.0], [0.0, 0.0, 44.8]], "symbols": "O Ga O Ga O O Ga O Ga O O Ga O Ga O O Ga O Ga O O Ga O Ga O O Ga O Ga O O Ga O Ga O O Ga O Ga O O Ga O Ga O O Ga O Ga O O Ga O Ga O O Ga O Ga O O Ga O Ga O O Ga O Ga O O Ga O Ga O O Ga O Ga O O Ga O Ga O O Ga O Ga O Pt Al Al Pt Pt Al Al Pt Pt Al Al Pt Pt Al Al Pt Pt Al Al Pt Pt Al Al Pt Pt Al Al Pt Pt Al Al Pt Pt Al Al Pt Pt Al Al Pt", "substrate_atoms": 90, "positions_from_the_learned_potential_A": [[1.04, 4.53, 7.25], [2.55, 3.93, 8.0], [3.79, 2.56, 8.11], [2.79, 0.97, 8.46], [0.96, 0.72, 8.75], [1.71, 3.15, 9.56], [0.03, 2.32, 9.66], [3.58, 0.95, 10.22], [2.49, 4.29, 10.81], [4.25, 3.58, 11.0], [0.78, 1.32, 11.47], [2.5, 0.6, 11.82], [1.49, 3.94, 12.34], [0.0, 2.58, 12.72], [3.25, 1.84, 13.09], [4.23, 4.33, 13.53], [2.49, 3.58, 13.91], [0.98, 2.24, 14.34], [2.49, 0.89, 14.77], [4.23, 0.15, 15.15], [3.25, 2.64, 15.59], [0.0, 1.89, 15.96], [1.51, 0.55, 16.39], [2.49, 3.9, 16.83], [0.76, 3.16, 17.2], [4.23, 0.95, 17.64], [2.49, 0.21, 18.02], [3.47, 3.56, 18.45], [0.0, 2.22, 18.88], [1.74, 1.47, 19.26], [0.76, 3.96, 19.7], [2.5, 3.24, 20.06], [3.99, 1.89, 20.51], [2.47, 0.53, 20.89], [3.25, 4.48, 21.35], [1.69, 2.26, 21.77], [4.95, 1.52, 22.11], [3.47, 0.17, 22.5], [2.39, 3.47, 23.05], [4.14, 2.8, 23.41], [0.77, 0.54, 23.78], [4.88, 4.54, 24.01], [1.32, 3.11, 24.64], [4.95, 1.7, 25.05], [3.13, 1.1, 25.2], [3.53, 9.23, 7.25], [0.05, 8.63, 8.0], [1.29, 7.26, 8.11], [0.3, 5.67, 8.46], [3.45, 5.42, 8.75], [4.2, 7.85, 9.56], [2.52, 7.02, 9.66], [1.09, 5.65, 10.22], [4.98, 8.99, 10.81], [1.75, 8.27, 11.0], [3.27, 6.02, 11.47], [0.01, 5.3, 11.82], [3.98, 8.64, 12.34], [2.49, 7.28, 12.72], [0.76, 6.54, 13.09], [1.74, 9.03, 13.53], [0.0, 8.28, 13.91], [3.47, 6.94, 14.34], [0.0, 5.59, 14.77], [1.74, 4.85, 15.15], [0.76, 7.34, 15.59], [2.49, 6.59, 15.96], [4.01, 5.25, 16.39], [0.0, 8.6, 16.83], [3.25, 7.86, 17.2], [1.74, 5.65, 17.64], [0.0, 4.91, 18.02], [0.98, 8.26, 18.45], [2.49, 6.92, 18.88], [4.23, 6.17, 19.26], [3.25, 8.66, 19.7], [4.98, 7.93, 20.04], [1.51, 6.57, 20.52], [4.97, 5.23, 20.89], [0.76, 9.16, 21.31], [4.23, 6.94, 21.79], [2.5, 6.19, 22.11], [0.97, 4.87, 22.53], [0.02, 8.23, 22.96], [1.75, 7.46, 23.43], [3.15, 5.25, 23.9], [2.53, 9.17, 24.09], [4.15, 7.98, 24.64], [2.25, 6.48, 25.09], [0.72, 5.36, 25.47], [0.2, 6.35, 37.5], [2.65, 5.52, 37.55], [0.23, 4.02, 36.71], [2.72, 7.86, 36.65], [3.63, 5.48, 35.09], [1.14, 6.39, 35.16], [3.61, 7.84, 34.19], [1.12, 4.04, 34.2], [0.18, 6.4, 32.7], [2.69, 5.5, 32.71], [0.2, 4.03, 31.72], [2.67, 7.85, 31.75], [3.59, 5.48, 30.28], [1.11, 6.36, 30.29], [3.62, 7.97, 29.25], [1.16, 3.95, 29.17], [0.08, 6.38, 27.99], [2.67, 5.67, 27.89], [1.27, 3.8, 26.35], [2.14, 7.98, 27.01], [0.2, 1.65, 37.5], [2.65, 0.82, 37.55], [0.23, 8.72, 36.71], [2.72, 3.16, 36.65], [3.63, 0.78, 35.09], [1.14, 1.69, 35.16], [3.61, 3.14, 34.19], [1.12, 8.74, 34.2], [0.18, 1.7, 32.7], [2.69, 0.8, 32.71], [0.18, 8.73, 31.76], [2.65, 3.14, 31.74], [3.66, 0.8, 30.29], [1.15, 1.68, 30.22], [3.71, 3.08, 29.37], [1.14, 8.79, 29.4], [0.34, 1.32, 27.52], [2.77, 1.12, 26.96], [4.64, 8.29, 26.36], [3.67, 3.56, 27.05]], "relaxed_positions_A": [[1.04, 4.53, 7.25], [2.55, 3.93, 8.0], [3.79, 2.56, 8.11], [2.79, 0.97, 8.46], [0.96, 0.72, 8.75], [1.71, 3.15, 9.56], [0.03, 2.32, 9.66], [3.58, 0.95, 10.22], [2.49, 4.29, 10.81], [4.25, 3.58, 11.0], [0.78, 1.32, 11.47], [2.5, 0.6, 11.82], [1.49, 3.94, 12.34], [0.0, 2.58, 12.72], [3.25, 1.84, 13.09], [4.23, 4.33, 13.53], [2.49, 3.58, 13.91], [0.98, 2.24, 14.34], [2.49, 0.89, 14.77], [4.23, 0.15, 15.15], [3.25, 2.64, 15.59], [0.0, 1.89, 15.96], [1.51, 0.55, 16.39], [2.49, 3.9, 16.83], [0.76, 3.16, 17.2], [4.23, 0.95, 17.64], [2.49, 0.21, 18.02], [3.47, 3.56, 18.45], [0.0, 2.22, 18.88], [1.74, 1.47, 19.26], [0.76, 3.96, 19.7], [2.5, 3.23, 20.09], [4.0, 1.89, 20.51], [2.48, 0.53, 20.92], [3.25, 4.49, 21.32], [1.7, 2.28, 21.76], [4.95, 1.53, 22.14], [3.48, 0.17, 22.51], [2.39, 3.46, 23.08], [4.15, 2.82, 23.37], [0.79, 0.55, 23.76], [4.89, 4.53, 24.02], [1.31, 3.11, 24.64], [5.01, 1.68, 25.1], [3.17, 1.13, 25.19], [3.53, 9.23, 7.25], [0.05, 8.63, 8.0], [1.29, 7.26, 8.11], [0.3, 5.67, 8.46], [3.45, 5.42, 8.75], [4.2, 7.85, 9.56], [2.52, 7.02, 9.66], [1.09, 5.65, 10.22], [4.98, 8.99, 10.81], [1.75, 8.27, 11.0], [3.27, 6.02, 11.47], [0.01, 5.3, 11.82], [3.98, 8.64, 12.34], [2.49, 7.28, 12.72], [0.76, 6.54, 13.09], [1.74, 9.03, 13.53], [0.0, 8.28, 13.91], [3.47, 6.94, 14.34], [0.0, 5.59, 14.77], [1.74, 4.85, 15.15], [0.76, 7.34, 15.59], [2.49, 6.59, 15.96], [4.01, 5.25, 16.39], [0.0, 8.6, 16.83], [3.25, 7.86, 17.2], [1.74, 5.65, 17.64], [0.0, 4.91, 18.02], [0.98, 8.26, 18.45], [2.49, 6.92, 18.88], [4.23, 6.17, 19.26], [3.25, 8.66, 19.7], [4.98, 7.92, 20.07], [1.52, 6.57, 20.51], [4.98, 5.23, 20.9], [0.76, 9.17, 21.3], [4.24, 6.96, 21.77], [2.51, 6.19, 22.12], [0.97, 4.87, 22.51], [0.04, 8.24, 22.98], [1.76, 7.46, 23.39], [3.16, 5.26, 23.87], [2.56, 9.16, 24.13], [4.16, 7.98, 24.63], [2.27, 6.5, 25.09], [0.75, 5.38, 25.43], [0.21, 6.32, 37.54], [2.66, 5.49, 37.59], [0.24, 3.99, 36.75], [2.73, 7.83, 36.69], [3.64, 5.46, 35.13], [1.15, 6.36, 35.2], [3.62, 7.82, 34.23], [1.13, 4.02, 34.24], [0.19, 6.37, 32.74], [2.7, 5.47, 32.75], [0.2, 4.0, 31.77], [2.67, 7.82, 31.8], [3.59, 5.45, 30.33], [1.11, 6.34, 30.33], [3.56, 7.95, 29.31], [1.16, 3.96, 29.25], [0.07, 6.37, 28.05], [2.63, 5.7, 27.93], [1.27, 3.84, 26.37], [2.15, 7.99, 27.02], [0.21, 1.62, 37.54], [2.66, 0.79, 37.59], [0.24, 8.69, 36.75], [2.73, 3.13, 36.69], [3.64, 0.76, 35.13], [1.15, 1.66, 35.2], [3.62, 3.12, 34.23], [1.13, 8.72, 34.24], [0.19, 1.67, 32.74], [2.7, 0.77, 32.75], [0.19, 8.7, 31.8], [2.65, 3.1, 31.8], [3.67, 0.79, 30.34], [1.14, 1.66, 30.23], [3.7, 3.06, 29.4], [1.09, 8.78, 29.41], [0.36, 1.39, 27.56], [2.8, 1.14, 26.95], [4.66, 8.28, 26.39], [3.68, 3.63, 27.07]], "largest_force_eV_per_A": 0.039}, "run_times": ["structure search with the learned potential PET-MAD and D3 (130 atoms): 438 s on 16 vCPUs (Intel Xeon).", "r²SCAN+rVV10 potentials and edges of a bulk crystal in our DFT code (10 atoms): 5 s on 16 vCPUs (AMD EPYC).", "HSE06 band edges of a bulk crystal in our DFT code (10 atoms): 7 s on 16 vCPUs (AMD EPYC).", "r²SCAN+rVV10 relaxation of a slab in our DFT code, 3 runs (40 to 130 atoms): 64 to 404 s each on 16 vCPUs (AMD EPYC, Intel Xeon).", "r²SCAN+rVV10 single point of a slab in our DFT code, 3 runs (40 to 130 atoms): 53 to 403 s each on 16 vCPUs (AMD EPYC)."]}